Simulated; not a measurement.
{"series": "Diffusion of Co along interfaces of Ru (hcp)", "what_changes": "the liner or cap", "about": "These values are gathered from the members' own records, and the series may have further members that aren't given here. A pair of members is compared in the methods that have both. The methods disagree on it if two put it in opposite orders, each by more than any stated margin, and it's otherwise too close to tell if one is within that margin. Signs are counted likewise. A percentage is null where the mean size is within the margin. Agreement between methods doesn't show that they're right.", "quantities": [{"quantity": "activation energy in the easiest direction, in eV", "methods_and_checks": [{"for": ["coincidence interface of Ru(0001) with N-terminated TiN(111)", "coincidence interface of Ru(0001) with N-terminated WC-type TaN(0001)", "coincidence interface of Ru(0001) with N-terminated wurtzite AlN(000-1)", "coincidence interface of Ru(0001) with O-terminated α-quartz SiO2(0001)", "coincidence interface of Ru(0001) with Si-terminated 3C-SiC(111)", "coincidence interface of Ru(0001) with Ta-terminated WC-type TaN(0001)", "coincidence interface of Ru(0001) with Ti(0001)", "coincidence interface of Ru(0001) with Ti-terminated TiN(111)", "coincidence interface of Ru(0001) with TiN(001)", "coincidence interface of Ru(0001) with bcc Ta(110)", "coincidence interface of Ru(0001) with β-Si3N4(0001)"], "about": "r²SCAN forms and saddles in the DFT code, from a learned potential's search, with the other methods as single points on those structures, scaled to their own lattices. They're at 0 K, with one defect in a small periodic cell. Each activation energy counts from the lowest state in its own cell, so an interface that binds the mover can have a higher one than the crystal and still carry more. H, B, C, N and O were made to travel only as interstitials. Guests weren't tried inside the liner or cap. This sort missed its lab check, of activation energies along wires' interfaces. Differences between liners or caps were off by 0.39 eV, or 128% of their measured size. Real liners and caps are often amorphous, and ours are crystals."}, {"for": ["coincidence interface of Ru(0001) with two sheets of graphene"], "about": "r²SCAN+rVV10 forms and saddles in the DFT code, from a learned potential's search, with the other methods as single points on those structures, scaled to their own lattices. They're at 0 K, with one defect in a small periodic cell. Each activation energy counts from the lowest state in its own cell, so an interface that binds the mover can have a higher one than the crystal and still carry more. H, B, C, N and O were made to travel only as interstitials. Guests weren't tried inside the liner or cap. This sort missed its lab check, of activation energies along wires' interfaces. Differences between liners or caps were off by 0.39 eV, or 128% of their measured size. Real liners and caps are often amorphous, and ours are crystals."}], "members": [{"member": "coincidence interface of Ru(0001) with N-terminated TiN(111)", "r²SCAN": 2.97, "RPBE": 2.56}, {"member": "coincidence interface of Ru(0001) with N-terminated WC-type TaN(0001)", "r²SCAN": 2.47, "PBEsol": 2.8, "RPBE": 2.15}, {"member": "coincidence interface of Ru(0001) with N-terminated wurtzite AlN(000-1)", "r²SCAN": 2.87, "PBEsol": 3.19, "RPBE": 2.73}, {"member": "coincidence interface of Ru(0001) with O-terminated α-quartz SiO2(0001)", "r²SCAN": 1.32, "RPBE": 1.63}, {"member": "coincidence interface of Ru(0001) with Si-terminated 3C-SiC(111)", "r²SCAN": 3.09, "PBEsol": 3.09, "RPBE": 2.82}, {"member": "coincidence interface of Ru(0001) with Ta-terminated WC-type TaN(0001)", "note": "For Co in place of Ru, with one Ru vacancy, at the interface: in this narrow cell it can travel through its periodic image, by a closed row of displaced atoms or by leaving a part of itself behind, which is no lone defect's route. Such forms, and the hops whose proposed paths do so, were set aside. For Co in place of Ru, with one Ru vacancy, at the interface: the host can rebuild around it into a structure that is 0.65 eV lower in r²SCAN, at the relaxations' settings. That was set aside, so its forms here are only metastable, and a route through rebuilt ones might have a lower top.", "r²SCAN": 3.89, "PBEsol": 4.38, "RPBE": 3.76}, {"member": "coincidence interface of Ru(0001) with Ti(0001)", "r²SCAN": 1.18, "PBEsol": 1.04, "RPBE": 1.15}, {"member": "coincidence interface of Ru(0001) with Ti-terminated TiN(111)", "r²SCAN": 4.04, "PBEsol": 4.5, "RPBE": 3.89}, {"member": "coincidence interface of Ru(0001) with TiN(001)", "r²SCAN": 3.29, "PBEsol": 3.82, "RPBE": 3.21}, {"member": "coincidence interface of Ru(0001) with bcc Ta(110)", "note": "For Co in place of Ru, with one Ru vacancy, at the interface: the host can rebuild around it into a structure that is 0.62 eV lower in r²SCAN, at the relaxations' settings. That was set aside, so its forms here are only metastable, and a route through rebuilt ones might have a lower top.", "r²SCAN": 2.86, "PBEsol": 2.73, "RPBE": 2.66}, {"member": "coincidence interface of Ru(0001) with two sheets of graphene", "note": "For Co on a site, at the interface: in RPBE+D4, the program warns that its dispersion energy in the cell without the defect may not compare with other structures'. For Co on a site, at the interface: in RPBE+D4, the program warns that its dispersion energy at its lowest form may not compare with other structures'. For Co in place of Ru, with one Ru vacancy, at the interface: in RPBE+D4, the program warns that its dispersion energy in the cell without the defect may not compare with other structures'. For Co in place of Ru, with one Ru vacancy, at the interface: in RPBE+D4, the program warns that its dispersion energy at its lowest form may not compare with other structures'. For Co in place of Ru, with one Ru vacancy, at the interface: in RPBE+D4, the program warns that its dispersion energy at its highest point along [2-1-10] may not compare with other structures'. For Co as an interstitial, or on a site beside an interstitial Ru atom, at the interface: in RPBE+D4, the program warns that its dispersion energy in the cell without the defect may not compare with other structures'. For Co as an interstitial, or on a site beside an interstitial Ru atom, at the interface: in RPBE+D4, the program warns that its dispersion energy at its lowest form may not compare with other structures'.", "r²SCAN+rVV10": 3.11, "rev-vdW-DF2": 2.97}, {"member": "coincidence interface of Ru(0001) with β-Si3N4(0001)", "r²SCAN": 2.4, "PBEsol": 3.13, "RPBE": 2.72}], "agreement": {"margin": 0.05, "RPBE against r²SCAN": {"on_each_member's_sign": {"agree": 11, "disagree": 0}, "on_each_pair's_order": {"agree": 48, "disagree": 5, "too_close_to_tell": 2}, "mean_difference": -0.1, "mean_absolute_difference_as_percent_of_the_mean_size": 7.8, "mean_absolute_difference_in_changes_between_members_as_percent_of_their_mean_size": 25.0}, "PBEsol against r²SCAN": {"on_each_member's_sign": {"agree": 9, "disagree": 0}, "on_each_pair's_order": {"agree": 30, "disagree": 4, "too_close_to_tell": 2}, "mean_difference": 0.288, "mean_absolute_difference_as_percent_of_the_mean_size": 12.0, "mean_absolute_difference_in_changes_between_members_as_percent_of_their_mean_size": 37.0}}}, {"quantity": "segregation energy of the lowest state, in eV (negative where it's bound)", "methods_and_checks": [{"for": ["coincidence interface of Ru(0001) with N-terminated TiN(111)", "coincidence interface of Ru(0001) with N-terminated WC-type TaN(0001)", "coincidence interface of Ru(0001) with N-terminated wurtzite AlN(000-1)", "coincidence interface of Ru(0001) with O-terminated α-quartz SiO2(0001)", "coincidence interface of Ru(0001) with Si-terminated 3C-SiC(111)", "coincidence interface of Ru(0001) with Ta-terminated WC-type TaN(0001)", "coincidence interface of Ru(0001) with Ti(0001)", "coincidence interface of Ru(0001) with Ti-terminated TiN(111)", "coincidence interface of Ru(0001) with TiN(001)", "coincidence interface of Ru(0001) with bcc Ta(110)", "coincidence interface of Ru(0001) with β-Si3N4(0001)"], "about": "r²SCAN forms and saddles in the DFT code, from a learned potential's search, with the other methods as single points on those structures, scaled to their own lattices. They're at 0 K, with one defect in a small periodic cell. Each activation energy counts from the lowest state in its own cell, so an interface that binds the mover can have a higher one than the crystal and still carry more. H, B, C, N and O were made to travel only as interstitials. Guests weren't tried inside the liner or cap. This sort missed its lab check, of activation energies along wires' interfaces. Differences between liners or caps were off by 0.39 eV, or 128% of their measured size. Real liners and caps are often amorphous, and ours are crystals."}, {"for": ["coincidence interface of Ru(0001) with two sheets of graphene"], "about": "r²SCAN+rVV10 forms and saddles in the DFT code, from a learned potential's search, with the other methods as single points on those structures, scaled to their own lattices. They're at 0 K, with one defect in a small periodic cell. Each activation energy counts from the lowest state in its own cell, so an interface that binds the mover can have a higher one than the crystal and still carry more. H, B, C, N and O were made to travel only as interstitials. Guests weren't tried inside the liner or cap. This sort missed its lab check, of activation energies along wires' interfaces. Differences between liners or caps were off by 0.39 eV, or 128% of their measured size. Real liners and caps are often amorphous, and ours are crystals."}], "members": [{"member": "coincidence interface of Ru(0001) with N-terminated TiN(111)", "r²SCAN": -0.58, "RPBE": -0.32}, {"member": "coincidence interface of Ru(0001) with N-terminated WC-type TaN(0001)", "r²SCAN": -0.65, "PBEsol": -0.34, "RPBE": -0.39}, {"member": "coincidence interface of Ru(0001) with N-terminated wurtzite AlN(000-1)", "r²SCAN": -0.41, "PBEsol": -0.22, "RPBE": -0.29}, {"member": "coincidence interface of Ru(0001) with O-terminated α-quartz SiO2(0001)", "r²SCAN": -0.81, "RPBE": -0.45}, {"member": "coincidence interface of Ru(0001) with Si-terminated 3C-SiC(111)", "r²SCAN": -0.36, "PBEsol": -0.31, "RPBE": -0.26}, {"member": "coincidence interface of Ru(0001) with Ta-terminated WC-type TaN(0001)", "note": "For Co in place of Ru, with one Ru vacancy, at the interface: in this narrow cell it can travel through its periodic image, by a closed row of displaced atoms or by leaving a part of itself behind, which is no lone defect's route. Such forms, and the hops whose proposed paths do so, were set aside. For Co in place of Ru, with one Ru vacancy, at the interface: the host can rebuild around it into a structure that is 0.65 eV lower in r²SCAN, at the relaxations' settings. That was set aside, so its forms here are only metastable, and a route through rebuilt ones might have a lower top.", "r²SCAN": -0.57, "PBEsol": -0.56, "RPBE": -0.49}, {"member": "coincidence interface of Ru(0001) with Ti(0001)", "r²SCAN": -0.53, "PBEsol": -0.55, "RPBE": -0.51}, {"member": "coincidence interface of Ru(0001) with Ti-terminated TiN(111)", "r²SCAN": -0.45, "PBEsol": -0.42, "RPBE": -0.38}, {"member": "coincidence interface of Ru(0001) with TiN(001)", "r²SCAN": -0.95, "PBEsol": -1.01, "RPBE": -0.88}, {"member": "coincidence interface of Ru(0001) with bcc Ta(110)", "note": "For Co in place of Ru, with one Ru vacancy, at the interface: the host can rebuild around it into a structure that is 0.62 eV lower in r²SCAN, at the relaxations' settings. That was set aside, so its forms here are only metastable, and a route through rebuilt ones might have a lower top.", "r²SCAN": -0.29, "PBEsol": -0.25, "RPBE": -0.22}, {"member": "coincidence interface of Ru(0001) with two sheets of graphene", "note": "For Co on a site, at the interface: in RPBE+D4, the program warns that its dispersion energy in the cell without the defect may not compare with other structures'. For Co on a site, at the interface: in RPBE+D4, the program warns that its dispersion energy at its lowest form may not compare with other structures'. For Co in place of Ru, with one Ru vacancy, at the interface: in RPBE+D4, the program warns that its dispersion energy in the cell without the defect may not compare with other structures'. For Co in place of Ru, with one Ru vacancy, at the interface: in RPBE+D4, the program warns that its dispersion energy at its lowest form may not compare with other structures'. For Co in place of Ru, with one Ru vacancy, at the interface: in RPBE+D4, the program warns that its dispersion energy at its highest point along [2-1-10] may not compare with other structures'. For Co as an interstitial, or on a site beside an interstitial Ru atom, at the interface: in RPBE+D4, the program warns that its dispersion energy in the cell without the defect may not compare with other structures'. For Co as an interstitial, or on a site beside an interstitial Ru atom, at the interface: in RPBE+D4, the program warns that its dispersion energy at its lowest form may not compare with other structures'.", "r²SCAN+rVV10": -0.57, "rev-vdW-DF2": -0.36, "RPBE+D4": -0.36}, {"member": "coincidence interface of Ru(0001) with β-Si3N4(0001)", "r²SCAN": -0.69, "PBEsol": -0.81, "RPBE": -0.65}], "agreement": {"margin": 0.05, "RPBE against r²SCAN": {"on_each_member's_sign": {"agree": 11, "disagree": 0}, "on_each_pair's_order": {"agree": 40, "disagree": 5, "too_close_to_tell": 10}, "mean_difference": 0.132, "mean_absolute_difference_as_percent_of_the_mean_size": 23.1, "mean_absolute_difference_in_changes_between_members_as_percent_of_their_mean_size": 51.3}, "PBEsol against r²SCAN": {"on_each_member's_sign": {"agree": 9, "disagree": 0}, "on_each_pair's_order": {"agree": 27, "disagree": 3, "too_close_to_tell": 6}, "mean_difference": 0.0478, "mean_absolute_difference_as_percent_of_the_mean_size": 16.9, "mean_absolute_difference_in_changes_between_members_as_percent_of_their_mean_size": 62.4}}}, {"quantity": "activation energy in the easiest direction less the perfect crystal's, in eV", "methods_and_checks": [{"for": ["coincidence interface of Ru(0001) with N-terminated TiN(111)", "coincidence interface of Ru(0001) with N-terminated WC-type TaN(0001)", "coincidence interface of Ru(0001) with N-terminated wurtzite AlN(000-1)", "coincidence interface of Ru(0001) with O-terminated α-quartz SiO2(0001)", "coincidence interface of Ru(0001) with Si-terminated 3C-SiC(111)", "coincidence interface of Ru(0001) with Ta-terminated WC-type TaN(0001)", "coincidence interface of Ru(0001) with Ti(0001)", "coincidence interface of Ru(0001) with Ti-terminated TiN(111)", "coincidence interface of Ru(0001) with TiN(001)", "coincidence interface of Ru(0001) with bcc Ta(110)", "coincidence interface of Ru(0001) with β-Si3N4(0001)"], "about": "r²SCAN forms and saddles in the DFT code, from a learned potential's search, with the other methods as single points on those structures, scaled to their own lattices. They're at 0 K, with one defect in a small periodic cell. Each activation energy counts from the lowest state in its own cell, so an interface that binds the mover can have a higher one than the crystal and still carry more. H, B, C, N and O were made to travel only as interstitials. Guests weren't tried inside the liner or cap. This sort missed its lab check, of activation energies along wires' interfaces. Differences between liners or caps were off by 0.39 eV, or 128% of their measured size. Real liners and caps are often amorphous, and ours are crystals."}, {"for": ["coincidence interface of Ru(0001) with two sheets of graphene"], "about": "r²SCAN+rVV10 forms and saddles in the DFT code, from a learned potential's search, with the other methods as single points on those structures, scaled to their own lattices. They're at 0 K, with one defect in a small periodic cell. Each activation energy counts from the lowest state in its own cell, so an interface that binds the mover can have a higher one than the crystal and still carry more. H, B, C, N and O were made to travel only as interstitials. Guests weren't tried inside the liner or cap. This sort missed its lab check, of activation energies along wires' interfaces. Differences between liners or caps were off by 0.39 eV, or 128% of their measured size. Real liners and caps are often amorphous, and ours are crystals."}], "members": [{"member": "coincidence interface of Ru(0001) with N-terminated TiN(111)", "r²SCAN": -1.83, "RPBE": -2.02}, {"member": "coincidence interface of Ru(0001) with N-terminated WC-type TaN(0001)", "r²SCAN": -2.34, "PBEsol": -2.4, "RPBE": -2.43}, {"member": "coincidence interface of Ru(0001) with N-terminated wurtzite AlN(000-1)", "r²SCAN": -1.93, "PBEsol": -2.01, "RPBE": -1.86}, {"member": "coincidence interface of Ru(0001) with O-terminated α-quartz SiO2(0001)", "r²SCAN": -3.48, "RPBE": -2.95}, {"member": "coincidence interface of Ru(0001) with Si-terminated 3C-SiC(111)", "r²SCAN": -1.71, "PBEsol": -2.1, "RPBE": -1.76}, {"member": "coincidence interface of Ru(0001) with Ta-terminated WC-type TaN(0001)", "note": "For Co in place of Ru, with one Ru vacancy, at the interface: in this narrow cell it can travel through its periodic image, by a closed row of displaced atoms or by leaving a part of itself behind, which is no lone defect's route. Such forms, and the hops whose proposed paths do so, were set aside. For Co in place of Ru, with one Ru vacancy, at the interface: the host can rebuild around it into a structure that is 0.65 eV lower in r²SCAN, at the relaxations' settings. That was set aside, so its forms here are only metastable, and a route through rebuilt ones might have a lower top.", "r²SCAN": -0.91, "PBEsol": -0.82, "RPBE": -0.83}, {"member": "coincidence interface of Ru(0001) with Ti(0001)", "r²SCAN": -3.62, "PBEsol": -4.16, "RPBE": -3.44}, {"member": "coincidence interface of Ru(0001) with Ti-terminated TiN(111)", "r²SCAN": -0.76, "PBEsol": -0.69, "RPBE": -0.69}, {"member": "coincidence interface of Ru(0001) with TiN(001)", "r²SCAN": -1.51, "PBEsol": -1.37, "RPBE": -1.37}, {"member": "coincidence interface of Ru(0001) with bcc Ta(110)", "note": "For Co in place of Ru, with one Ru vacancy, at the interface: the host can rebuild around it into a structure that is 0.62 eV lower in r²SCAN, at the relaxations' settings. That was set aside, so its forms here are only metastable, and a route through rebuilt ones might have a lower top.", "r²SCAN": -1.95, "PBEsol": -2.46, "RPBE": -1.93}, {"member": "coincidence interface of Ru(0001) with two sheets of graphene", "note": "For Co on a site, at the interface: in RPBE+D4, the program warns that its dispersion energy in the cell without the defect may not compare with other structures'. For Co on a site, at the interface: in RPBE+D4, the program warns that its dispersion energy at its lowest form may not compare with other structures'. For Co in place of Ru, with one Ru vacancy, at the interface: in RPBE+D4, the program warns that its dispersion energy in the cell without the defect may not compare with other structures'. For Co in place of Ru, with one Ru vacancy, at the interface: in RPBE+D4, the program warns that its dispersion energy at its lowest form may not compare with other structures'. For Co in place of Ru, with one Ru vacancy, at the interface: in RPBE+D4, the program warns that its dispersion energy at its highest point along [2-1-10] may not compare with other structures'. For Co as an interstitial, or on a site beside an interstitial Ru atom, at the interface: in RPBE+D4, the program warns that its dispersion energy in the cell without the defect may not compare with other structures'. For Co as an interstitial, or on a site beside an interstitial Ru atom, at the interface: in RPBE+D4, the program warns that its dispersion energy at its lowest form may not compare with other structures'.", "r²SCAN+rVV10": -1.92, "rev-vdW-DF2": -1.93}, {"member": "coincidence interface of Ru(0001) with β-Si3N4(0001)", "r²SCAN": -2.4, "PBEsol": -2.06, "RPBE": -1.87}], "agreement": {"margin": 0.05, "RPBE against r²SCAN": {"on_each_member's_sign": {"agree": 11, "disagree": 0}, "on_each_pair's_order": {"agree": 48, "disagree": 5, "too_close_to_tell": 2}, "mean_difference": 0.117, "mean_absolute_difference_as_percent_of_the_mean_size": 8.7, "mean_absolute_difference_in_changes_between_members_as_percent_of_their_mean_size": 24.5}, "PBEsol against r²SCAN": {"on_each_member's_sign": {"agree": 9, "disagree": 0}, "on_each_pair's_order": {"agree": 29, "disagree": 4, "too_close_to_tell": 3}, "mean_difference": -0.104, "mean_absolute_difference_as_percent_of_the_mean_size": 13.0, "mean_absolute_difference_in_changes_between_members_as_percent_of_their_mean_size": 36.9}}}, {"quantity": "activation energy of that mover's dilute flux in the easiest direction less the perfect crystal's, in eV (with the segregation energy counted)", "methods_and_checks": [{"for": ["coincidence interface of Ru(0001) with N-terminated TiN(111)", "coincidence interface of Ru(0001) with N-terminated WC-type TaN(0001)", "coincidence interface of Ru(0001) with N-terminated wurtzite AlN(000-1)", "coincidence interface of Ru(0001) with O-terminated α-quartz SiO2(0001)", "coincidence interface of Ru(0001) with Si-terminated 3C-SiC(111)", "coincidence interface of Ru(0001) with Ta-terminated WC-type TaN(0001)", "coincidence interface of Ru(0001) with Ti(0001)", "coincidence interface of Ru(0001) with Ti-terminated TiN(111)", "coincidence interface of Ru(0001) with TiN(001)", "coincidence interface of Ru(0001) with bcc Ta(110)", "coincidence interface of Ru(0001) with β-Si3N4(0001)"], "about": "r²SCAN forms and saddles in the DFT code, from a learned potential's search, with the other methods as single points on those structures, scaled to their own lattices. They're at 0 K, with one defect in a small periodic cell. Each activation energy counts from the lowest state in its own cell, so an interface that binds the mover can have a higher one than the crystal and still carry more. H, B, C, N and O were made to travel only as interstitials. Guests weren't tried inside the liner or cap. This sort missed its lab check, of activation energies along wires' interfaces. Differences between liners or caps were off by 0.39 eV, or 128% of their measured size. Real liners and caps are often amorphous, and ours are crystals."}, {"for": ["coincidence interface of Ru(0001) with two sheets of graphene"], "about": "r²SCAN+rVV10 forms and saddles in the DFT code, from a learned potential's search, with the other methods as single points on those structures, scaled to their own lattices. They're at 0 K, with one defect in a small periodic cell. Each activation energy counts from the lowest state in its own cell, so an interface that binds the mover can have a higher one than the crystal and still carry more. H, B, C, N and O were made to travel only as interstitials. Guests weren't tried inside the liner or cap. This sort missed its lab check, of activation energies along wires' interfaces. Differences between liners or caps were off by 0.39 eV, or 128% of their measured size. Real liners and caps are often amorphous, and ours are crystals."}], "members": [{"member": "coincidence interface of Ru(0001) with N-terminated TiN(111)", "r²SCAN": -2.41, "RPBE": -2.34}, {"member": "coincidence interface of Ru(0001) with N-terminated WC-type TaN(0001)", "r²SCAN": -2.98, "PBEsol": -2.73, "RPBE": -2.82}, {"member": "coincidence interface of Ru(0001) with N-terminated wurtzite AlN(000-1)", "r²SCAN": -2.34, "PBEsol": -2.23, "RPBE": -2.14}, {"member": "coincidence interface of Ru(0001) with O-terminated α-quartz SiO2(0001)", "r²SCAN": -4.29, "RPBE": -3.4}, {"member": "coincidence interface of Ru(0001) with Si-terminated 3C-SiC(111)", "r²SCAN": -2.07, "PBEsol": -2.42, "RPBE": -2.02}, {"member": "coincidence interface of Ru(0001) with Ta-terminated WC-type TaN(0001)", "note": "For Co in place of Ru, with one Ru vacancy, at the interface: in this narrow cell it can travel through its periodic image, by a closed row of displaced atoms or by leaving a part of itself behind, which is no lone defect's route. Such forms, and the hops whose proposed paths do so, were set aside. For Co in place of Ru, with one Ru vacancy, at the interface: the host can rebuild around it into a structure that is 0.65 eV lower in r²SCAN, at the relaxations' settings. That was set aside, so its forms here are only metastable, and a route through rebuilt ones might have a lower top.", "r²SCAN": -1.48, "PBEsol": -1.38, "RPBE": -1.32}, {"member": "coincidence interface of Ru(0001) with Ti(0001)", "r²SCAN": -4.15, "PBEsol": -4.7, "RPBE": -3.94}, {"member": "coincidence interface of Ru(0001) with Ti-terminated TiN(111)", "r²SCAN": -1.21, "PBEsol": -1.11, "RPBE": -1.06}, {"member": "coincidence interface of Ru(0001) with TiN(001)", "r²SCAN": -2.46, "PBEsol": -2.38, "RPBE": -2.25}, {"member": "coincidence interface of Ru(0001) with bcc Ta(110)", "note": "For Co in place of Ru, with one Ru vacancy, at the interface: the host can rebuild around it into a structure that is 0.62 eV lower in r²SCAN, at the relaxations' settings. That was set aside, so its forms here are only metastable, and a route through rebuilt ones might have a lower top.", "r²SCAN": -2.24, "PBEsol": -2.71, "RPBE": -2.15}, {"member": "coincidence interface of Ru(0001) with two sheets of graphene", "note": "For Co on a site, at the interface: in RPBE+D4, the program warns that its dispersion energy in the cell without the defect may not compare with other structures'. For Co on a site, at the interface: in RPBE+D4, the program warns that its dispersion energy at its lowest form may not compare with other structures'. For Co in place of Ru, with one Ru vacancy, at the interface: in RPBE+D4, the program warns that its dispersion energy in the cell without the defect may not compare with other structures'. For Co in place of Ru, with one Ru vacancy, at the interface: in RPBE+D4, the program warns that its dispersion energy at its lowest form may not compare with other structures'. For Co in place of Ru, with one Ru vacancy, at the interface: in RPBE+D4, the program warns that its dispersion energy at its highest point along [2-1-10] may not compare with other structures'. For Co as an interstitial, or on a site beside an interstitial Ru atom, at the interface: in RPBE+D4, the program warns that its dispersion energy in the cell without the defect may not compare with other structures'. For Co as an interstitial, or on a site beside an interstitial Ru atom, at the interface: in RPBE+D4, the program warns that its dispersion energy at its lowest form may not compare with other structures'.", "r²SCAN+rVV10": -2.48, "rev-vdW-DF2": -2.29}, {"member": "coincidence interface of Ru(0001) with β-Si3N4(0001)", "r²SCAN": -3.09, "PBEsol": -2.87, "RPBE": -2.52}], "agreement": {"margin": 0.05, "RPBE against r²SCAN": {"on_each_member's_sign": {"agree": 11, "disagree": 0}, "on_each_pair's_order": {"agree": 51, "disagree": 2, "too_close_to_tell": 2}, "mean_difference": 0.251, "mean_absolute_difference_as_percent_of_the_mean_size": 9.6, "mean_absolute_difference_in_changes_between_members_as_percent_of_their_mean_size": 21.9}, "PBEsol against r²SCAN": {"on_each_member's_sign": {"agree": 9, "disagree": 0}, "on_each_pair's_order": {"agree": 31, "disagree": 3, "too_close_to_tell": 2}, "mean_difference": -0.0567, "mean_absolute_difference_as_percent_of_the_mean_size": 10.1, "mean_absolute_difference_in_changes_between_members_as_percent_of_their_mean_size": 33.3}}}]}